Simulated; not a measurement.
{"what": "The passage of one Co atom through graphene with a divacancy whose 4 rim atoms are replaced by N and O in turn.", "series": ["Metals through graphene with a divacancy whose 4 rim atoms are replaced by N and O in turn (the metal changes)", "Co through openings in graphene (the opening changes)"], "method": "Plane-wave PAW r²SCAN+rVV10, from starts that the learned potential PET-MAD-S 1.6 proposed.", "no_result": "No relaxation of the atom on one of the sheet's faces converged.", "run_times": ["relaxation with r²SCAN+rVV10 (2 atoms): 4 s on 8 vCPUs (AMD EPYC).", "starting structures, relaxed by the learned potential PET-MAD-S 1.6 (70 atoms): 54 s on 4 vCPUs (AMD EPYC).", "r²SCAN+rVV10 relaxations, with searches for lower electronic states, 10 runs (70 to 71 atoms): 152 to 2,201 s each on 16 vCPUs (AMD EPYC, Intel Xeon).", "a search for resting places and paths, by the learned potential PET-MAD-S 1.6 (71 atoms): 207 s on 8 vCPUs (AMD EPYC).", "single points, with searches for lower electronic states, by r²SCAN+rVV10, rev-vdW-DF2, RPBE, 2 runs (1 to 70 atoms): 204 to 356 s each on 16 vCPUs (AMD EPYC).", "HSE06+rVV10 single point, started from r²SCAN+rVV10's, with searches for lower electronic states, 2 runs (1 to 70 atoms): 25 to 43 s each on one H200.", "r²SCAN+rVV10 relaxation of the solid metal in the DFT code (2 atoms): 16 s on 8 vCPUs (AMD EPYC)."]}